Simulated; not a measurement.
{"material": "amorphous Si₈₁Sc₁₉ oxide", "family": "silicate, aluminate and oxynitride glasses", "design": {"Al": 0, "Mg": 0, "Sr": 0, "La": 0, "Y": 0, "Sc": 19, "Ta": 0, "Ti": 0, "nitrogen": 0}, "nominal_atomic_percent": {"Si": 27.88, "Sc": 6.54, "O": 65.58}, "method": "One small cell of this glass, which a learned potential quenched from the melt. r²SCAN in the DFT code relaxed the atoms without spin, in a cell whose volume the potential had set, and HSE06 was run on the result. A gap lies between a cell's highest filled and lowest empty levels at Γ, so tail and defect states count. The formation energy is from the elements' crystals and O₂ and N₂ molecules, with no correction. The quench is many orders of magnitude faster than any real melt's, and the glass has no hydrogen or pores, so a deposited film may be denser or lighter. This composition may crystallise or unmix when it is really melted.", "check_against_measurements": "None of these values has been checked against measurements.", "atoms_in_the_cell": {"O": 52, "Sc": 4, "Si": 23}, "shows_crystalline_order": false, "formation_energy_ev_per_atom": -2.972, "r2scan_gap_ev": 4.999, "hse06_gap_ev": 6.209, "relaxation": {"converged": true, "steps": 7, "energy_change_ev": -0.121, "largest_force_left_ev_per_angstrom": 0.053}, "structure_from_the_learned_potential": {"cubic_cell_side_angstrom": 10.546, "positions_angstrom": {"O": [[7.372, 3.272, 8.537], [7.453, 6.779, 7.618], [4.128, 7.826, 2.224], [6.226, 9.865, 8.075], [4.741, 2.936, 1.86], [4.586, 4.368, 8.692], [9.929, 3.912, 6.956], [4.726, 9.667, 0.039], [3.8, 8.847, 8.225], [3.241, 1.853, 9.861], [9.003, 9.721, 4.047], [8.409, 0.728, 8.39], [0.825, 6.605, 0.979], [9.594, 3.517, 2.179], [10.17, 0.839, 5.87], [7.732, 8.171, 2.261], [3.302, 6.443, 4.573], [9.839, 7.218, 3.335], [1.679, 7.973, 3.041], [8.773, 1.846, 4.008], [8.632, 8.928, 7.11], [8.443, 7.705, 10.102], [9.733, 6.519, 6.302], [7.698, 9.929, 0.39], [4.74, 2.056, 6.754], [9.362, 3.85, 10.03], [0.955, 2.689, 0.507], [7.034, 3.582, 0.698], [8.955, 1.582, 0.481], [6.14, 1.349, 10.032], [9.208, 4.505, 4.559], [2.941, 6.172, 9.829], [1.004, 7.591, 8.907], [3.604, 9.118, 4.377], [2.139, 1.67, 6.189], [1.12, 5.146, 5.283], [1.472, 9.584, 6.465], [6.704, 1.32, 1.89], [2.89, 5.812, 7.138], [7.101, 3.634, 3.258], [5.869, 7.709, 9.486], [7.565, 0.397, 5.929], [1.572, 0.241, 4.106], [2.403, 8.545, 0.364], [10.082, 8.813, 1.33], [0.688, 1.708, 8.709], [7.209, 5.558, 9.869], [3.417, 3.835, 5.313], [3.938, 1.307, 4.326], [1.976, 3.962, 8.885], [7.773, 7.59, 4.982], [3.463, 10.398, 2.096]], "Sc": [[2.189, 8.099, 7.449], [9.512, 2.366, 8.081], [5.42, 2.604, 8.47], [4.452, 1.31, 0.764]], "Si": [[3.143, 0.018, 3.753], [9.917, 2.887, 0.733], [8.505, 8.64, 0.877], [7.276, 6.996, 9.221], [0.35, 7.639, 2.166], [3.183, 7.736, 3.594], [3.708, 8.993, 1.158], [1.753, 2.498, 9.596], [2.69, 5.257, 5.556], [1.201, 0.42, 5.721], [1.726, 7.183, 10.267], [6.326, 2.957, 2.014], [7.718, 4.073, 9.877], [8.412, 7.438, 6.494], [8.845, 0.538, 4.926], [7.692, 10.24, 7.423], [3.15, 5.046, 8.66], [8.552, 8.184, 3.677], [5.156, 9.065, 9.018], [8.7, 3.389, 3.54], [10.124, 4.995, 5.812], [7.442, 0.95, 0.431], [3.589, 2.227, 5.664]]}}, "structure_relaxed_by_dft": {"cubic_cell_side_angstrom": 10.546, "positions_angstrom": {"O": [[7.44, 3.317, 8.597], [7.443, 6.757, 7.609], [4.132, 7.808, 2.225], [6.244, 9.817, 8.079], [4.751, 2.915, 1.852], [4.592, 4.388, 8.641], [9.956, 3.854, 6.971], [4.744, 9.651, 0.042], [3.779, 8.868, 8.219], [3.214, 1.886, 9.901], [8.988, 9.692, 4.0], [8.407, 0.719, 8.317], [0.856, 6.597, 0.979], [9.577, 3.477, 2.23], [10.169, 0.76, 5.824], [7.741, 8.155, 2.222], [3.266, 6.437, 4.567], [9.851, 7.205, 3.304], [1.683, 8.003, 3.031], [8.731, 1.828, 4.043], [8.639, 8.895, 7.085], [8.411, 7.777, 10.045], [9.718, 6.469, 6.331], [7.733, 9.993, 0.406], [4.731, 2.047, 6.787], [9.389, 4.0, 10.121], [0.958, 2.766, 0.543], [7.047, 3.591, 0.723], [8.959, 1.668, 0.364], [6.131, 1.388, 10.042], [9.179, 4.493, 4.587], [2.95, 6.203, 9.786], [0.979, 7.63, 8.934], [3.623, 9.102, 4.371], [2.144, 1.603, 6.189], [1.1, 5.123, 5.286], [1.455, 9.51, 6.392], [6.769, 1.358, 1.902], [2.863, 5.839, 7.129], [7.076, 3.648, 3.29], [5.805, 7.659, 9.458], [7.539, 0.326, 5.89], [1.602, 0.226, 4.076], [2.424, 8.542, 0.369], [10.087, 8.796, 1.304], [0.663, 1.729, 8.766], [7.194, 5.609, 9.927], [3.399, 3.816, 5.355], [3.966, 1.29, 4.35], [1.985, 3.971, 8.878], [7.792, 7.55, 4.958], [3.496, 10.392, 2.098]], "Sc": [[2.169, 8.105, 7.474], [9.476, 2.375, 8.154], [5.489, 2.669, 8.445], [4.447, 1.322, 0.743]], "Si": [[3.174, 0.009, 3.759], [9.914, 2.953, 0.75], [8.511, 8.67, 0.85], [7.25, 7.007, 9.204], [0.365, 7.638, 2.148], [3.183, 7.732, 3.587], [3.729, 8.983, 1.162], [1.735, 2.534, 9.624], [2.673, 5.242, 5.561], [1.197, 0.367, 5.686], [1.734, 7.192, 10.265], [6.332, 2.965, 2.034], [7.753, 4.147, 9.94], [8.41, 7.408, 6.481], [8.831, 0.485, 4.912], [7.694, 10.206, 7.393], [3.151, 5.058, 8.643], [8.55, 8.151, 3.647], [5.14, 9.05, 9.003], [8.665, 3.369, 3.575], [10.114, 4.948, 5.841], [7.457, 1.013, 0.432], [3.582, 2.203, 5.694]]}}, "run_times": ["a learned potential's quench at 7 K/ps in LAMMPS, 4 melts to a run, 4 runs (398 to 401 atoms): 3,461 to 4,373 s each on 4 vCPUs (AMD EPYC).", "a learned potential's quench of 6 small cells in LAMMPS (81 atoms): 253 s on 4 vCPUs (AMD EPYC).", "r²SCAN relaxation, 6 runs (79 to 81 atoms): 46 to 126 s each on 16 vCPUs (Intel Xeon).", "r²SCAN single point, 6 runs (79 to 81 atoms): 7 to 15 s each on 16 vCPUs (Intel Xeon).", "HSE06 single point, 6 runs (79 to 81 atoms): 18 to 30 s each on 16 vCPUs (AMD EPYC, Intel Xeon)."]}